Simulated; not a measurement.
{"formula": "Sc4Pd3Ag", "space_group": "P4/mmm", "property": "plasma frequency and Fermi velocity", "method": {"name": "r²SCAN", "program": "The DFT code and BoltzTraP2 26.3.1", "known_error": "In our tests on 28 metals, its plasma frequencies missed the measured ones by 13% in the median and were mostly too high, most of all in the magnets Fe and FeSn, at 1.7 and 2.6 times the measured."}, "notes": ["BoltzTraP2 interpolated the bands from 6090 irreducible k-points. The sums over the Fermi surface are at 300 K, without spin–orbit coupling. The plasma frequency is Drude's, unscreened. All electrons are taken to have one mean free path λ, which isn't calculated. Correlations that make electrons heavier are left out."], "structure": {"cell": {"a": 3.331, "c": 13.24}, "sites": [["Sc", "2g", 0, 0, 0.1219], ["Sc", "2g", 0, 0, 0.3657], ["Pd", "1c", 0.5, 0.5, 0], ["Pd", "2h", 0.5, 0.5, 0.2436], ["Ag", "1d", 0.5, 0.5, 0.5]], "relaxed_in": "r²SCAN", "starting_structure": "a guess, made by putting other elements into another crystal's structure, and relaxing or resizing it with learned potentials"}, "values": {"plasma_frequency_eV": 5.49, "rms_fermi_velocity_1e5_m_per_s": 5.93, "resistivity_times_mean_free_path_1e-16_ohm_m2": 9.99, "lowest_plasma_frequency_eV": 4.09, "highest_plasma_frequency_eV": 6.07, "resistivity_times_mean_free_path_along_best_axis_1e-16_ohm_m2": 8.39, "resistivity_times_mean_free_path_along_worst_axis_1e-16_ohm_m2": 16.1}, "ground_state": {"method": "r²SCAN", "program": "dft", "energy_above_hull_meV_per_atom": 0, "magnetic_order": "none"}, "notes_on_the_results": {"notes": ["The plasma frequency is 6.07 eV in the ab plane and 4.09 along c, with a root mean square of 5.49. On their own k-mesh, these sums have 0.60 states per eV and atom at the Fermi level.", "The resistivity times λ is 8.39 × 10⁻¹⁶ Ω m² in the ab plane and 16.1 along c, with a harmonic mean of 9.99."]}, "run_times": {"this_property": ["r²SCAN single point with band energies, 2 runs (8 atoms, 288 k-points): 11 s (bands at 63 k-points) and 15 s (bands at 156 k-points) on 4 vCPUs (AMD EPYC).", "r²SCAN single point with band energies, 14 runs (8 atoms, 288 k-points): from 12 s (bands at 320 k-points) to 30 s (bands at 1,218 k-points) on 16 vCPUs (AMD EPYC), summing to 4.5 min.", "BoltzTraP2, band interpolation and Boltzmann transport, 5 runs (8 atoms, 8 bands): from 11 s (156 irreducible k-points) to 61 s (2,310 irreducible k-points) on 4 vCPUs (AMD EPYC), summing to 1.9 min.", "BoltzTraP2, band interpolation and Boltzmann transport (8 atoms, 8 bands, 6,090 irreducible k-points): 3.7 min on 32 vCPUs (AMD EPYC).", "Together these used 3.3 vCPU-hours."]}}